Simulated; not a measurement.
{"material": "I4/mmm Ba₄As₂O(001) on P4/nmm NdOCl(001)", "family": "junctions of semiconductors and insulators", "design": {"substrate": "NdOCl", "film": "Ba4As2O", "fit": 1}, "method": "One abrupt interface between two stoichiometric slabs in vacuum, at 0 K, with the film strained to the substrate. Indices are on the axes of each space group's standard setting. Each crystal was relaxed beforehand in r²SCAN+rVV10 in VASP. The learned potential PET-MAD ranked its faces and endings, and with D3 chose the arrangement, and but for magnetic metals and some other magnets set the film's thinning and inner displacements and each slab's far face, which DFT holds as they are. r²SCAN+rVV10 in our DFT code (PAW, 480 eV, dipole correction) relaxed up to 6 Å on each side of the interface, and the same atoms of each slab alone, for up to three pairs of endings. The values are those of the pair with the highest work of separation less the cost of its two cuts, which is the potential's less what the bare slabs gain in DFT. Band edges are those of the unstrained bulk crystals in HSE06, plus any spin–orbit shift from r²SCAN in VASP, lined up by the atoms' potentials in each slab's middle, and followed to the interface along any field there.", "check_against_measurements": {"summary": "The valence offsets were compared with published measurements on 103 pairs, whatever face was measured, and the conduction offsets on 40, many of them derived from measured gaps. They were 0.91 and 0.93 eV off (root mean square). Half of the valence offsets were within 0.38 eV, but 19 missed by over 1 eV, and the worst by 3.9 eV. Sorted afterwards, those with a face that is said to be made neutral by a partly filled plane, or with a warning of a field, did no better than predicting no change, and those with a gap of over 6 eV were about 1.2 eV off. The work and the dipole are unchecked. About a fifth of the library was added after this comparison: most of its magnets, ordered alloys and semimetals, every crystal of over 24 atoms, and those with Pr, Nd or a noble gas.", "properties": {"valence offset": {"bar": "missed, with a mean error in a change of 0.92 eV, against a bar of 0.35 and 1.76 for predicting no change", "least_change_taken_as_resolved": "0.95 eV"}, "conduction offset": {"bar": "missed, with a mean error in a change of 0.70 eV, against a bar of 0.35 and 1.42 for predicting no change", "least_change_taken_as_resolved": "0.95 eV"}}}, "known_limit": "Our DFT code often warns that a k-mesh, which is shifted off Γ, lacks the crystal's symmetry. For 107 bulk crystals with that warning, the HSE06 gaps were within 0.1 eV of VASP's. Its effect on the slabs is untested.", "warnings": ["The 4f electrons of Nd are held in the core, as for a trivalent atom, by pslibrary's PAW files with an added f projector that was set by agreement with VASP.", "In real NdOCl, 4f levels can lie inside this gap, which may then be narrower by half an eV or more, and neither code has them.", "Nothing tests how far the two crystals would react in time, or whether this interface could be grown. Other faces, endings or oxygen contents can give very different values."], "substrate": {"formula": "NdOCl", "space_group": "P4/nmm", "lattice_lengths_A": [4.031, 4.031, 6.765], "face": "(001)", "cells_in_the_ending": 1, "outer_planes_before_relaxing": "Cl, Nd at 1.3 Å, O₂ at 2.5 Å", "on_the_relaxed_bare_face": "each element's outermost atom lies at a depth of 0.0 Å for Cl, 1.4 Å for Nd and 2.6 Å for O", "hse06_gap_eV": 5.94, "r2scan_rvv10_gap_without_spin_orbit_coupling_eV": 5.06, "spin_orbit_coupling_included": true, "bare_ionisation_energy_eV": 8.0, "bare_electron_affinity_eV": 2.06}, "film": {"formula": "Ba4As2O", "space_group": "I4/mmm", "lattice_lengths_A": [5.136, 5.136, 17.242], "face": "(001)", "cells_in_the_ending": 1, "outer_planes_before_relaxing": "Ba, As at 0.7 Å", "on_the_relaxed_bare_face": "each element's outermost atom lies at a depth of 0.0 Å for Ba, 0.7 Å for As and 2.6 Å for O", "note": "The lattice lengths are the unstrained crystal's, and the bare levels the strained film's.", "hse06_gap_eV": 1.13, "r2scan_rvv10_gap_without_spin_orbit_coupling_eV": 0.94, "spin_orbit_coupling_included": true, "bare_ionisation_energy_eV": 3.23, "bare_electron_affinity_eV": 2.1}, "fit": "5 cells of Ba₄As₂O(001) on 8 of NdOCl(001), with [120] along [110], in 130.0 Å² and 249 atoms; the film is strained by −0.7% and −0.7% in the plane and +0.6% along its normal", "values": {"valence_offset_eV": 4.43, "conduction_offset_eV": -0.38, "work_of_separation_J_per_m2": 0.26, "shortest_distance_across_A": 3.29, "interface_dipole_eV": -0.34, "alignment": "straddling (type I), with the lower conduction edge in Ba₄As₂O and the higher valence edge in Ba₄As₂O"}, "standard_errors": {}, "definitions": {"valence_offset_eV": "The film's valence edge less the substrate's.", "conduction_offset_eV": "The film's conduction edge less the substrate's.", "work_of_separation_J_per_m2": "The energy to part the interface into two relaxed slabs, with the film still strained.", "shortest_distance_across_A": "The shortest distance between an atom of the substrate and one of the film.", "interface_dipole_eV": "How far joining raises the film's levels against the substrate's, from where a common vacuum level puts them."}, "search": ["the learned potential PET-MAD, with D3's dispersion, relaxed 32 placings, and has a work of separation of 0.35 J/m² for this one", "NdOCl ends, before relaxing and in one cell of its face, in Cl, Nd at 1.3 Å, O₂ at 2.5 Å", "Ba₄As₂O ends, before relaxing and in one cell of its face, in Ba, As at 0.7 Å", "the potential has no spin, and was given La in place of Nd"], "other_endings": [], "bonding": "shortest distance across 3.29 Å (Ba–Cl, the film's atom first); contacts within 1.17 times their covalent radii and 0.7 Å of both atoms' shortest: Ba–Cl 3.1 per nm² at 3.29–3.54 Å", "structure": {"cell_A": [[8.062, 8.062, 0.0], [-8.062, 8.062, 0.0], [0.0, 0.0, 60.48]], "symbols": "Cl Nd O O Nd Cl Cl Nd O O Nd Cl Cl Nd O O Nd Cl Cl Nd O O Nd Cl Cl Nd O O Nd Cl Cl Nd O O Nd Cl Cl Nd O O Nd Cl Cl Nd O O Nd Cl Cl Nd O O Nd Cl Cl Nd O O Nd Cl Cl Nd O O Nd Cl Cl Nd O O Nd Cl Cl Nd O O Nd Cl Cl Nd O O Nd Cl Cl Nd O O Nd Cl Cl Nd O O Nd Cl Cl Nd O O Nd Cl Cl Nd O O Nd Cl Cl Nd O O Nd Cl Cl Nd O O Nd Cl Cl Nd O O Nd Cl Cl Nd O O Nd Cl Cl Nd O O Nd Cl Cl Nd O O Nd Cl Ba As Ba Ba O As Ba Ba As Ba Ba O As Ba Ba As Ba Ba O As Ba Ba As Ba Ba O As Ba Ba As Ba Ba O As Ba Ba As Ba Ba O As Ba Ba As Ba Ba O As Ba Ba As Ba Ba O As Ba Ba As Ba Ba O As Ba Ba As Ba Ba O As Ba Ba As Ba Ba O As Ba Ba As Ba Ba O As Ba Ba As Ba Ba O As Ba Ba As Ba Ba O As Ba Ba As Ba Ba O As Ba", "substrate_atoms": 144, "positions_from_the_learned_potential_A": [[-2.02, 4.03, 7.28], [-4.03, 6.05, 8.71], [-4.03, 4.03, 9.96], [-2.01, 6.05, 9.96], [-2.01, 4.03, 11.2], [-4.03, 6.05, 12.59], [-2.02, 4.03, 14.32], [-4.03, 6.05, 15.65], [-4.03, 4.03, 16.84], [-2.02, 6.05, 16.84], [-2.02, 4.03, 18.02], [-4.03, 6.05, 19.35], [-2.02, 4.03, 21.09], [-4.02, 6.04, 22.42], [-4.03, 4.03, 23.71], [-2.02, 6.05, 23.71], [-2.01, 4.02, 24.9], [-4.02, 6.14, 26.46], [-2.02, 8.06, 7.28], [-4.03, 10.08, 8.71], [-4.03, 8.06, 9.96], [-2.01, 10.08, 9.96], [-2.01, 8.06, 11.2], [-4.03, 10.08, 12.59], [-2.02, 8.06, 14.32], [-4.03, 10.08, 15.65], [-4.03, 8.06, 16.84], [-2.02, 10.08, 16.84], [-2.02, 8.06, 18.02], [-4.03, 10.08, 19.35], [-2.02, 8.06, 21.09], [-4.02, 10.09, 22.41], [-4.02, 8.07, 23.69], [-2.01, 10.08, 23.72], [-2.03, 8.06, 24.92], [-4.12, 10.16, 26.45], [-6.05, 8.06, 7.28], [0.0, 2.02, 8.71], [-8.06, 8.06, 9.96], [-6.04, 10.08, 9.96], [-6.04, 8.06, 11.2], [0.0, 2.02, 12.59], [-6.05, 8.06, 14.32], [0.0, 2.02, 15.65], [0.0, 0.0, 16.84], [2.02, 2.02, 16.84], [-6.05, 8.06, 18.02], [0.0, 2.02, 19.35], [-6.05, 8.06, 21.09], [-0.01, 2.02, 22.4], [0.0, 16.12, 23.66], [2.02, 2.02, 23.66], [-6.05, 8.08, 24.87], [-0.03, 1.96, 26.37], [2.02, 4.03, 7.28], [0.0, 6.05, 8.71], [0.0, 4.03, 9.96], [2.02, 6.05, 9.96], [2.02, 4.03, 11.2], [0.0, 6.05, 12.59], [2.02, 4.03, 14.32], [0.0, 6.05, 15.65], [0.0, 4.03, 16.84], [2.02, 6.05, 16.84], [2.02, 4.03, 18.02], [0.0, 6.05, 19.35], [2.02, 4.03, 21.09], [-0.0, 6.05, 22.43], [-0.01, 4.03, 23.69], [2.01, 6.05, 23.71], [2.01, 4.01, 24.89], [-0.03, 6.02, 26.42], [2.02, 8.06, 7.28], [0.0, 10.08, 8.71], [0.0, 8.06, 9.96], [2.02, 10.08, 9.96], [2.02, 8.06, 11.2], [-0.0, 10.08, 12.59], [2.02, 8.06, 14.32], [-0.0, 10.08, 15.65], [0.0, 8.06, 16.84], [2.02, 10.08, 16.84], [2.02, 8.06, 18.02], [-0.0, 10.08, 19.35], [2.02, 8.06, 21.09], [0.0, 10.08, 22.44], [0.0, 8.06, 23.72], [2.02, 10.07, 23.73], [2.03, 8.05, 24.92], [0.0, 10.07, 26.42], [2.02, 12.1, 7.28], [0.0, 14.11, 8.71], [0.0, 12.09, 9.96], [-6.04, 6.05, 9.96], [2.02, 12.1, 11.2], [0.0, 14.11, 12.59], [2.02, 12.09, 14.32], [0.0, 14.11, 15.65], [0.0, 12.09, 16.84], [-6.05, 6.05, 16.84], [2.02, 12.09, 18.02], [0.0, 14.11, 19.35], [2.02, 12.09, 21.09], [0.01, 14.1, 22.41], [0.01, 12.09, 23.71], [-6.03, 6.04, 23.68], [2.02, 12.12, 24.91], [0.11, 14.14, 26.42], [-2.02, 12.1, 7.28], [4.03, 6.05, 8.71], [-4.03, 12.09, 9.96], [-2.01, 14.11, 9.96], [-2.01, 12.1, 11.2], [4.03, 6.05, 12.59], [-2.02, 12.09, 14.32], [4.03, 6.05, 15.65], [4.03, 4.03, 16.84], [6.05, 6.05, 16.84], [-2.02, 12.09, 18.02], [4.03, 6.05, 19.35], [-2.02, 12.09, 21.09], [4.03, 6.05, 22.42], [4.03, 4.04, 23.69], [-2.01, 14.1, 23.7], [-2.02, 12.1, 24.91], [4.04, 6.0, 26.46], [6.05, 8.06, 7.28], [4.03, 10.08, 8.71], [4.04, 8.06, 9.96], [-2.01, 2.02, 9.96], [6.05, 8.06, 11.2], [4.03, 10.08, 12.59], [6.05, 8.06, 14.32], [4.03, 10.08, 15.65], [4.03, 8.06, 16.84], [6.05, 10.08, 16.84], [6.05, 8.06, 18.02], [4.03, 10.08, 19.35], [6.05, 8.06, 21.09], [4.03, 10.07, 22.43], [4.03, 8.05, 23.71], [6.04, 10.08, 23.68], [6.07, 8.06, 24.89], [4.06, 10.02, 26.44], [-1.2, 5.9, 53.2], [0.42, 2.65, 52.46], [-2.01, 3.46, 50.2], [1.22, 5.08, 50.21], [-1.19, 5.89, 50.63], [0.41, 2.65, 47.7], [-1.2, 5.88, 47.02], [0.41, 2.66, 44.42], [-1.2, 5.88, 43.75], [1.22, 5.08, 41.39], [-2.01, 3.46, 41.39], [0.41, 2.66, 41.38], [-1.2, 5.88, 39.02], [0.41, 2.66, 38.35], [-1.2, 5.88, 35.75], [0.41, 2.66, 35.08], [-1.99, 3.48, 32.56], [1.24, 5.09, 32.48], [-1.2, 5.89, 32.15], [0.4, 2.68, 30.33], [-1.23, 5.95, 29.52], [3.64, 4.28, 53.2], [-2.81, 9.1, 52.46], [-5.23, 9.91, 50.2], [-2.01, 11.53, 50.21], [3.64, 4.27, 50.63], [-2.81, 9.1, 47.7], [3.64, 4.27, 47.02], [-2.81, 9.11, 44.42], [3.64, 4.27, 43.75], [-2.01, 11.52, 41.39], [-5.23, 9.91, 41.39], [-2.81, 9.11, 41.38], [3.64, 4.27, 39.02], [-2.81, 9.11, 38.35], [3.64, 4.27, 35.75], [-2.81, 9.11, 35.08], [-5.25, 9.91, 32.45], [-2.02, 11.49, 32.57], [3.65, 4.27, 32.05], [-2.76, 9.09, 30.34], [3.74, 4.26, 29.46], [5.25, 9.12, 53.2], [-1.19, 13.94, 52.46], [4.44, 6.69, 50.2], [7.67, 8.3, 50.21], [5.26, 9.11, 50.63], [-1.2, 13.94, 47.7], [5.25, 9.11, 47.02], [-1.2, 13.94, 44.42], [5.25, 9.11, 43.75], [7.67, 8.3, 41.39], [4.44, 6.69, 41.39], [-1.2, 13.94, 41.38], [5.25, 9.1, 39.02], [-1.2, 13.94, 38.35], [5.25, 9.11, 35.75], [-1.2, 13.94, 35.08], [4.45, 6.69, 32.51], [7.67, 8.32, 32.49], [5.26, 9.12, 32.13], [-1.19, 13.9, 30.36], [5.18, 9.18, 29.52], [-6.03, 7.51, 53.2], [3.64, 12.33, 52.46], [1.22, 13.14, 50.2], [-3.62, 6.69, 50.21], [-6.03, 7.5, 50.63], [3.64, 12.33, 47.7], [-6.04, 7.49, 47.02], [3.64, 12.33, 44.42], [-6.04, 7.49, 43.75], [-3.62, 6.69, 41.39], [1.22, 13.14, 41.39], [3.64, 12.33, 41.38], [-6.04, 7.49, 39.02], [3.64, 12.33, 38.35], [-6.04, 7.49, 35.75], [3.64, 12.33, 35.08], [1.19, 13.15, 32.62], [-3.62, 6.7, 32.55], [-6.03, 7.48, 32.06], [3.61, 12.33, 30.37], [-6.05, 7.32, 29.5], [0.42, 10.73, 53.2], [2.03, 7.49, 52.46], [-0.4, 8.3, 50.2], [2.83, 9.91, 50.21], [0.42, 10.72, 50.63], [2.02, 7.49, 47.7], [0.41, 10.72, 47.02], [2.03, 7.49, 44.42], [0.41, 10.72, 43.75], [2.83, 9.91, 41.39], [-0.39, 8.3, 41.39], [2.02, 7.49, 41.38], [0.41, 10.72, 39.02], [2.02, 7.49, 38.35], [0.41, 10.72, 35.75], [2.03, 7.49, 35.08], [-0.37, 8.3, 32.58], [2.84, 9.93, 32.59], [0.42, 10.73, 32.26], [2.03, 7.56, 30.32], [0.45, 10.72, 29.59]], "relaxed_positions_A": [[-2.02, 4.03, 7.28], [-4.03, 6.05, 8.71], [-4.03, 4.03, 9.96], [-2.01, 6.05, 9.96], [-2.01, 4.03, 11.2], [-4.03, 6.05, 12.59], [-2.02, 4.03, 14.32], [-4.03, 6.05, 15.65], [-4.03, 4.03, 16.84], [-2.02, 6.05, 16.84], [-2.02, 4.03, 18.02], [-4.03, 6.05, 19.35], [-2.02, 4.03, 21.09], [-4.02, 6.05, 22.42], [-4.03, 4.03, 23.64], [-2.02, 6.05, 23.63], [-2.0, 4.01, 24.8], [-4.07, 6.17, 26.23], [-2.02, 8.06, 7.28], [-4.03, 10.08, 8.71], [-4.03, 8.06, 9.96], [-2.01, 10.08, 9.96], [-2.01, 8.06, 11.2], [-4.03, 10.08, 12.59], [-2.02, 8.06, 14.32], [-4.03, 10.08, 15.65], [-4.03, 8.06, 16.84], [-2.02, 10.08, 16.84], [-2.02, 8.06, 18.02], [-4.03, 10.08, 19.35], [-2.02, 8.06, 21.09], [-4.02, 10.09, 22.42], [-4.02, 8.08, 23.6], [-2.02, 10.08, 23.64], [-2.05, 8.06, 24.84], [-4.14, 10.18, 26.22], [-6.05, 8.06, 7.28], [0.0, 2.02, 8.71], [-8.06, 8.06, 9.96], [-6.04, 10.08, 9.96], [-6.04, 8.06, 11.2], [0.0, 2.02, 12.59], [-6.05, 8.06, 14.32], [0.0, 2.02, 15.65], [0.0, 0.0, 16.84], [2.02, 2.02, 16.84], [-6.05, 8.06, 18.02], [0.0, 2.02, 19.35], [-6.05, 8.06, 21.09], [-0.01, 2.02, 22.4], [0.0, 16.12, 23.55], [2.01, 2.03, 23.57], [-6.06, 8.08, 24.75], [-0.04, 1.93, 26.14], [2.02, 4.03, 7.28], [0.0, 6.05, 8.71], [0.0, 4.03, 9.96], [2.02, 6.05, 9.96], [2.02, 4.03, 11.2], [0.0, 6.05, 12.59], [2.02, 4.03, 14.32], [0.0, 6.05, 15.65], [0.0, 4.03, 16.84], [2.02, 6.05, 16.84], [2.02, 4.03, 18.02], [0.0, 6.05, 19.35], [2.02, 4.03, 21.09], [-0.0, 6.06, 22.46], [-0.01, 4.03, 23.6], [2.01, 6.05, 23.65], [2.01, 4.01, 24.79], [-0.1, 5.99, 26.23], [2.02, 8.06, 7.28], [0.0, 10.08, 8.71], [0.0, 8.06, 9.96], [2.02, 10.08, 9.96], [2.02, 8.06, 11.2], [0.0, 10.08, 12.59], [2.02, 8.06, 14.32], [0.0, 10.08, 15.65], [0.0, 8.06, 16.84], [2.02, 10.08, 16.84], [2.02, 8.06, 18.02], [0.0, 10.08, 19.35], [2.02, 8.06, 21.09], [0.01, 10.07, 22.47], [0.0, 8.07, 23.68], [2.02, 10.08, 23.67], [2.03, 8.06, 24.86], [0.02, 10.15, 26.23], [2.02, 12.1, 7.28], [0.0, 14.11, 8.71], [0.0, 12.09, 9.96], [-6.04, 6.05, 9.96], [2.02, 12.1, 11.2], [0.0, 14.11, 12.59], [2.02, 12.09, 14.32], [0.0, 14.11, 15.65], [0.0, 12.09, 16.84], [-6.05, 6.05, 16.84], [2.02, 12.09, 18.02], [0.0, 14.11, 19.35], [2.02, 12.09, 21.09], [0.0, 14.1, 22.41], [0.01, 12.1, 23.63], [-6.03, 6.05, 23.58], [2.02, 12.14, 24.82], [0.16, 14.19, 26.2], [-2.02, 12.1, 7.28], [4.03, 6.05, 8.71], [-4.03, 12.09, 9.96], [-2.01, 14.11, 9.96], [-2.01, 12.1, 11.2], [4.03, 6.05, 12.59], [-2.02, 12.09, 14.32], [4.03, 6.05, 15.65], [4.03, 4.03, 16.84], [6.05, 6.05, 16.84], [-2.02, 12.09, 18.02], [4.03, 6.05, 19.35], [-2.02, 12.09, 21.09], [4.02, 6.05, 22.44], [4.03, 4.04, 23.6], [-2.01, 14.1, 23.62], [-2.03, 12.11, 24.81], [4.04, 5.95, 26.24], [6.05, 8.06, 7.28], [4.03, 10.08, 8.71], [4.04, 8.06, 9.96], [-2.01, 2.02, 9.96], [6.05, 8.06, 11.2], [4.03, 10.08, 12.59], [6.05, 8.06, 14.32], [4.03, 10.08, 15.65], [4.03, 8.06, 16.84], [6.05, 10.08, 16.84], [6.05, 8.06, 18.02], [4.03, 10.08, 19.35], [6.05, 8.06, 21.09], [4.02, 10.07, 22.45], [4.03, 8.05, 23.64], [6.04, 10.08, 23.58], [6.08, 8.07, 24.78], [4.14, 9.99, 26.23], [-1.2, 5.88, 52.95], [0.42, 2.64, 52.2], [-2.01, 3.45, 49.95], [1.22, 5.07, 49.95], [-1.2, 5.87, 50.38], [0.41, 2.64, 47.44], [-1.2, 5.87, 46.76], [0.41, 2.64, 44.17], [-1.2, 5.87, 43.49], [1.22, 5.06, 41.13], [-2.01, 3.45, 41.13], [0.41, 2.64, 41.13], [-1.2, 5.87, 38.77], [0.41, 2.64, 38.09], [-1.2, 5.87, 35.5], [0.41, 2.64, 34.82], [-1.99, 3.46, 32.35], [1.24, 5.06, 32.32], [-1.2, 5.88, 32.02], [0.4, 2.7, 30.07], [-1.16, 5.93, 29.41], [3.64, 4.27, 52.95], [-2.81, 9.09, 52.2], [-5.23, 9.9, 49.95], [-2.01, 11.51, 49.95], [3.64, 4.26, 50.38], [-2.81, 9.09, 47.44], [3.64, 4.26, 46.76], [-2.81, 9.09, 44.17], [3.64, 4.26, 43.49], [-2.01, 11.51, 41.13], [-5.23, 9.9, 41.13], [-2.81, 9.09, 41.13], [3.64, 4.25, 38.77], [-2.81, 9.09, 38.09], [3.64, 4.26, 35.5], [-2.81, 9.09, 34.82], [-5.24, 9.89, 32.23], [-2.02, 11.49, 32.37], [3.65, 4.26, 31.92], [-2.75, 9.05, 30.06], [3.72, 4.28, 29.34], [5.25, 9.11, 52.95], [-1.2, 13.93, 52.2], [4.44, 6.68, 49.95], [7.67, 8.29, 49.95], [5.25, 9.1, 50.38], [-1.2, 13.93, 47.44], [5.25, 9.09, 46.76], [-1.2, 13.93, 44.17], [5.25, 9.09, 43.49], [7.67, 8.29, 41.13], [4.44, 6.68, 41.13], [-1.2, 13.93, 41.13], [5.25, 9.09, 38.77], [-1.2, 13.93, 38.09], [5.25, 9.09, 35.5], [-1.2, 13.93, 34.82], [4.46, 6.68, 32.32], [7.67, 8.3, 32.25], [5.24, 9.11, 31.97], [-1.22, 13.89, 30.07], [5.14, 9.2, 29.38], [-6.03, 7.5, 52.95], [3.64, 12.32, 52.2], [1.22, 13.13, 49.95], [-3.62, 6.68, 49.95], [-6.03, 7.49, 50.38], [3.64, 12.32, 47.44], [-6.04, 7.48, 46.76], [3.64, 12.32, 44.17], [-6.04, 7.48, 43.49], [-3.62, 6.68, 41.13], [1.22, 13.12, 41.13], [3.64, 12.32, 41.13], [-6.04, 7.48, 38.77], [3.64, 12.32, 38.09], [-6.04, 7.48, 35.5], [3.64, 12.32, 34.82], [1.19, 13.13, 32.38], [-3.62, 6.67, 32.34], [-6.04, 7.46, 31.88], [3.6, 12.3, 30.07], [-6.03, 7.3, 29.34], [0.42, 10.72, 52.95], [2.03, 7.48, 52.2], [-0.4, 8.29, 49.95], [2.83, 9.9, 49.95], [0.42, 10.71, 50.38], [2.02, 7.48, 47.44], [0.41, 10.71, 46.76], [2.02, 7.48, 44.17], [0.41, 10.71, 43.49], [2.83, 9.9, 41.13], [-0.4, 8.29, 41.13], [2.02, 7.48, 41.13], [0.41, 10.7, 38.77], [2.02, 7.48, 38.09], [0.41, 10.71, 35.5], [2.03, 7.48, 34.82], [-0.38, 8.28, 32.41], [2.84, 9.92, 32.4], [0.41, 10.7, 32.09], [2.02, 7.53, 30.04], [0.4, 10.65, 29.45]], "largest_force_eV_per_A": 0.063}, "run_times": ["structure search with the learned potential PET-MAD and D3 (249 atoms): 316 s on 16 vCPUs (AMD EPYC).", "r²SCAN+rVV10 potentials and edges of a bulk crystal in our DFT code, 2 runs (6 to 7 atoms): 5 to 6 s each on 16 vCPUs (AMD EPYC).", "HSE06 band edges of a bulk crystal in our DFT code (6 atoms): 30 s on 16 vCPUs (Intel Xeon).", "HSE06 band edges of a bulk crystal in our DFT code (7 atoms): 10 s on 16 vCPUs (AMD EPYC).", "r²SCAN+rVV10 relaxation of a slab in our DFT code, 3 runs (105 to 249 atoms): 287 to 2,359 s each on 16 vCPUs (Intel Xeon).", "r²SCAN+rVV10 single point of a slab in our DFT code, 3 runs (105 to 249 atoms): 63 to 966 s each on 16 vCPUs (Intel Xeon)."]}